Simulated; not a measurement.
{"formula": "KCdGeP2", "space_group": "P-1", "property": "Bader charges", "method": {"name": "r²SCAN+rVV10, with Bader's analysis of the density", "program": "our DFT code", "known_error": "In our tests on over 100 crystals, our DFT code's and VASP's mean charges of an element differed by 0.01 e in the median, and by about 0.3 e at most, in perchlorates, where our DFT code's match a calculation with all the electrons."}, "notes": ["Sites are numbered by element in the order of the structure's list, and are given only where an element's atoms differ by 0.05 e or more.", "A Bader charge is not an oxidation state: in a salt it's usually smaller, and in an alloy it also counts how the atoms share the space.", "Our own script averages the atoms' charges, and gives any maximum of the density on a bond between two like atoms of a non-metal or metalloid to those atoms.", "The remaining notes are on the crystal's structure and ground state.", "The gap in r²SCAN+rVV10 is typically 20 to 30% too narrow, by our tests."], "structure": {"cell": {"a": 7.841, "b": 8.247, "c": 8.462, "alpha": 70.23, "beta": 75.37, "gamma": 73.73}, "sites": [["K", "2i", 0.0426, 0.2372, 0.181], ["K", "2i", 0.0545, 0.196, 0.6963], ["Cd", "2i", 0.4678, 0.8215, 0.6665], ["Cd", "2i", 0.4924, 0.9006, 0.1896], ["Ge", "2i", 0.338, 0.55, 0.5272], ["Ge", "2i", 0.4542, 0.5878, 0.1005], ["P", "2i", 0.258, 0.4455, 0.3338], ["P", "2i", 0.258, 0.8607, 0.4642], ["P", "2i", 0.2789, 0.4041, 0.8183], ["P", "2i", 0.3008, 0.8696, 0.9633]], "relaxed_in": "r²SCAN+rVV10", "starting_structure": "a guess, made by putting other elements into another crystal's structure, and relaxing or resizing it with learned potentials"}, "values": {"mean_charges_e": {"K": 0.8, "Cd": 0.51, "Ge": 0.5, "P": -0.91}, "charges_of_unlike_sites_e": {"P1": -0.85, "P2": -0.93, "P3": -0.9, "P4": -0.97}, "mean_basin_volumes_Å3": {"K": 21.6, "Cd": 21.0, "Ge": 17.0, "P": 31.0}}, "ground_state": {"method": "r²SCAN+rVV10", "program": "our DFT code", "energy_above_hull_meV_per_atom": 0, "magnetic_order": "none"}, "run_times": {"this_property": ["Our DFT code, r²SCAN+rVV10 single point with Bader charges (20 atoms, 80 k-points): 20 s on 16 vCPUs (Intel Xeon)."]}}